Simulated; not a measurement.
{"formula": "Y4AlGe4", "space_group": "C2/m", "property": "orbital make-up of the electronic states", "method": {"name": "r²SCAN, with Löwdin's projections of the states", "program": "our DFT code", "known_error": "In our tests on 61 crystals, our DFT code and VASP agreed within 0.05 eV on a centre and 1 point on a share nine times in ten, but another choice of orbitals often changes a share by 10 to 60% of itself, and typically moves a centre by 0.1 eV, or by 0.3 for an early metal's d and 0.7 for a metal's p."}, "notes": ["Our DFT code projects the states on free atoms' orbitals, made orthogonal by Löwdin's method, and our own script averages over energy, so counts and shares are approximate.", "A shell's centre is the mean energy of the middle 80% of its filled states, over all its element's atoms, and its marks are the means around their 10% and 90% points. Its count includes its share of the bonds, so a formally empty shell has one too.", "Energies are from the Fermi level, and states are counted down to −17 eV. A shell may have gaps between its marks, so its centre is a mean and needn't be a level. Weight in a distant band can pull a mark far out, and the centre too.", "Densities of states are of both spins, and are converged to about 5%, except beside narrow peaks and in dips. Those at the Fermi level are averaged over about 0.1 eV, so beside a steep edge they take in its tail.", "The rest of the states lies in shells that aren't named, such as most elements' outer s, or in no orbital, as between the atoms. Most metals' empty p shells aren't projected on, so their neighbours' counts and shares take in part of that weight.", "The d shell of Y is wide enough to take in part of the neighbours' states, so its weight in the filled states and at the Fermi level can be too high."], "values": {"filled_shells": {"Y 4d": {"electrons_per_atom": 2.1, "centre_eV": -2.03, "lower_mark_eV": -7.2, "upper_mark_eV": -0.2}, "Al 3p": {"electrons_per_atom": 2.1, "centre_eV": -3.36, "lower_mark_eV": -9.2, "upper_mark_eV": -0.8}, "Ge 4s": {"electrons_per_atom": 1.3, "centre_eV": -8.73, "lower_mark_eV": -10.6, "upper_mark_eV": -4.8}, "Ge 4p": {"electrons_per_atom": 3.0, "centre_eV": -2.74, "lower_mark_eV": -6.0, "upper_mark_eV": -1.0}}, "states_at_the_fermi_level_per_eV_per_atom": 0.4, "mean_states_per_eV_per_atom_in_ranges_from_the_fermi_level": {"−1.5 to 0 eV": 0.48, "−0.3 to 0 eV": 0.6, "0 to 0.3 eV": 0.35, "0 to 1.5 eV": 0.36}, "shares_at_the_fermi_level_percent": {"Y 4d": 63, "Ge 4p": 24, "Al 3p": 4, "Ge 4s": 2, "the rest": 7}, "states_at_the_fermi_level_per_eV_per_atom_of_its_element": {"Y 4d": 0.57, "Al 3p": 0.13, "Ge 4s": 0.022, "Ge 4p": 0.21}}, "structure": {"cell": {"a": 10.648, "b": 4.174, "c": 9.499, "beta": 110.71}, "sites": [["Y", "4i", 0.1024, 0, 0.3826], ["Y", "4i", 0.2513, 0, 0.8427], ["Al", "2a", 0, 0, 0], ["Ge", "4i", 0.3787, 0, 0.3903], ["Ge", "4i", 0.4578, 0, 0.1563]], "relaxed_in": "r²SCAN", "starting_structure": "a guess, made by putting other elements into another crystal's structure, and relaxing or resizing it with learned potentials"}, "ground_state": {"method": "r²SCAN", "program": "our DFT code", "energy_above_hull_meV_per_atom": 8, "magnetic_order": "none"}, "notes_on_the_results": {"notes": ["Within 1.5 eV of the Fermi level the density of states, per eV and atom and averaged over about 0.1 eV, is highest (0.83) at −0.40 eV. It stays above half of that from −0.58 to −0.03 eV. Within 1.5 eV of the Fermi level it is lowest (0.23) at +0.95 eV."]}, "run_times": {"this_property": ["Our DFT code, r²SCAN single point with density of states (9 atoms, 10×10×10 k-mesh, 18×18×18 k-mesh for the density of states): 97 s on 16 vCPUs (AMD EPYC)."]}}